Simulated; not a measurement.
{"formula": "Ca2Sc3Sb4", "space_group": "P2_1/c", "property": "plasma frequency and Fermi velocity", "method": {"name": "r²SCAN+rVV10", "program": "The DFT code and BoltzTraP2 26.3.1", "known_error": "In our tests on 28 metals, its plasma frequencies missed the measured ones by 13% in the median and were mostly too high, most of all in the magnets Fe and FeSn, at 1.7 and 2.6 times the measured."}, "notes": ["BoltzTraP2 interpolated the bands from 1010 irreducible k-points. The sums over the Fermi surface are at 300 K, without spin–orbit coupling. The plasma frequency is Drude's, unscreened. All electrons are taken to have one mean free path λ, which isn't calculated. Correlations that make electrons heavier are left out.", "These are the figures of the magnetic order that is given, and can change much with that order."], "caution": "The crystal's structure or ground state is in some doubt; see the notes after the results.", "structure": {"cell": {"a": 8.03, "b": 7.952, "c": 7.919, "beta": 113.73}, "sites": [["Ca", "4e", 0.3111, 0.177, 0.4545], ["Sc", "2a", 0, 0, 0], ["Sc", "4e", 0.2502, 0.6468, 0.2565], ["Sb", "4e", 0.0009, 0.6513, 0.853], ["Sb", "4e", 0.4043, 0.547, 0.6675]], "relaxed_in": "r²SCAN+rVV10", "starting_structure": "a guess, made by putting other elements into another crystal's structure, and relaxing or resizing it with learned potentials"}, "values": {"plasma_frequency_eV": 1.01, "rms_fermi_velocity_1e5_m_per_s": 1.51, "resistivity_times_mean_free_path_1e-16_ohm_m2": 79.5, "lowest_plasma_frequency_eV": 0.97, "highest_plasma_frequency_eV": 1.04, "resistivity_times_mean_free_path_along_best_axis_1e-16_ohm_m2": 76.5, "resistivity_times_mean_free_path_along_worst_axis_1e-16_ohm_m2": 84.6, "spin_polarisation_of_current_percent": 75}, "ground_state": {"method": "r²SCAN+rVV10", "program": "dft", "energy_above_hull_meV_per_atom": 3, "magnetic_order": "ferromagnetic"}, "notes_on_the_results": {"notes": ["The plasma frequency is 1.04 eV along [10−1], 1.01 along b and 0.97 along [101], with a root mean square of 1.01.", "The resistivity times λ is 76.5 × 10⁻¹⁶ Ω m² along b, 77.9 at 10° from [10−1] and 84.6 at 11° from [101], with a harmonic mean of 79.5.", "The mean plasma frequency is 0.94 eV for the majority spin and 0.35 eV for the minority spin, which add in squares. In these sums the two spins have 0.37 and 0.08 states per eV and atom, with root-mean-square velocities of 1.55 and 1.28 × 10⁵ m/s. With one relaxation time, the current's spin polarisation is 75%, in favour of the majority spin.", "The remaining notes are on the crystal's structure and ground state.", "DFT often gives a metal weak moments that the real one lacks, so this one's may not be real."]}, "run_times": {"this_property": ["r²SCAN+rVV10 single point with band energies, 8 runs (18 atoms, 192 k-points, spin-polarised): from 60 s (bands at 144 k-points) to 2.8 min (bands at 505 k-points) on 16 vCPUs (AMD EPYC), summing to 16 min.", "BoltzTraP2, band interpolation and Boltzmann transport, 4 runs (18 atoms): from 3 s (16 bands, 60 irreducible k-points) to 9 s (17 bands, 1,010 irreducible k-points) on 4 vCPUs (Intel Xeon), summing to 19 s.", "Together these used 4.2 vCPU-hours."]}}